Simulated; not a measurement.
{"series": "Light impurities in CoSi₂, at Co vacancies", "what_changes": "the guest", "about": "These values are gathered from the members' own records, and the series may have further members that aren't given here. A pair of members is compared in the methods that have both. The methods disagree on it if two put it in opposite orders, each by more than any stated margin, and it's otherwise too close to tell if one is within that margin. Signs are counted likewise. A percentage is null where the mean size is within the margin. Agreement between methods doesn't show that they're right.", "quantities": [{"quantity": "the static solution energy from the guest's element, with the removed atom going to its own pure element, in eV", "methods_and_checks": ["Calculated in VASP, in an ideal crystal, at r²SCAN's structures, which began from learned potentials' searches. The other methods are single points. We found no sound measurement for this sort of guest and host, so these values are unchecked."], "members": [{"member": "H", "note": "The guest's element is taken as H₂ gas.", "r²SCAN": 2.61, "r²SCAN+rVV10": 2.58, "PBEsol": 2.66, "RPBE": 2.7}, {"member": "He", "note": "The guest's element is taken as He gas. The guest is hardly bound, or repelled, at the places tried near that vacancy, and one further off may bind it more.", "r²SCAN": 4.18, "r²SCAN+rVV10": 4.15, "PBEsol": 4.14, "RPBE": 4.19}, {"member": "B", "note": "The guest's element is taken as α-rhombohedral B. In the lowest interstitial at least one of the host's atoms has left its own site, which may take a high barrier. The values assume that such an atom stays near, though it may go off altogether and leave the guest with a vacancy. By the quicker settings, the guest in the undisturbed crystal lies about 1.7 eV higher, and would have a higher solution energy, a stronger binding to vacancies and perhaps a lower barrier, by up to that much. Its own record lists a doubt.", "r²SCAN": 1.4, "r²SCAN+rVV10": 1.36, "PBEsol": 1.64, "RPBE": 1.54}, {"member": "C", "note": "The guest's element is taken as diamond, which is not its standard state. In the lowest interstitial at least one of the host's atoms has left its own site, which may take a high barrier. The values assume that such an atom stays near, though it may go off altogether and leave the guest with a vacancy. By the quicker settings, the guest in the undisturbed crystal lies about 0.9 eV higher, and would have a higher solution energy, a stronger binding to vacancies and perhaps a lower barrier, by up to that much. Its own record lists a doubt.", "r²SCAN": 3.02, "r²SCAN+rVV10": 2.99, "PBEsol": 3.22, "RPBE": 3.1}, {"member": "O", "note": "The guest's element is taken as O₂ gas. In the lowest interstitial at least one of the host's atoms has left its own site, which may take a high barrier. The values assume that such an atom stays near, though it may go off altogether and leave the guest with a vacancy. Its own record lists a doubt.", "r²SCAN": -0.16, "r²SCAN+rVV10": -0.23, "PBEsol": 0.16, "RPBE": 0.34}, {"member": "F", "note": "The guest's element is taken as F₂ gas.", "r²SCAN": 0.12, "r²SCAN+rVV10": 0.07, "PBEsol": 0.55, "RPBE": 0.63}, {"member": "P", "note": "The guest's element is taken as P₂ gas, which is not its standard state.", "r²SCAN": 0.48, "r²SCAN+rVV10": 0.28, "PBEsol": 0.44, "RPBE": 0.9}, {"member": "S", "note": "The guest's element is taken as S₂ gas, which is not its standard state.", "r²SCAN": 1.4, "r²SCAN+rVV10": 1.21, "PBEsol": 1.26, "RPBE": 1.76}, {"member": "Ar", "note": "The guest's element is taken as Ar gas.", "r²SCAN": 8.0, "r²SCAN+rVV10": 7.91, "PBEsol": 8.01, "RPBE": 8.14}, {"member": "Br", "note": "The guest's element is taken as Br₂ gas, which is not its standard state.", "r²SCAN": 4.24, "r²SCAN+rVV10": 4.07, "PBEsol": 4.11, "RPBE": 4.45}, {"member": "I", "note": "The guest's element is taken as I₂ gas, which is not its standard state. In the lowest interstitial at least one of the host's atoms has left its own site, which may take a high barrier. The values assume that such an atom stays near, though it may go off altogether and leave the guest with a vacancy. Its own record lists a doubt.", "r²SCAN": 5.71, "r²SCAN+rVV10": 5.49, "PBEsol": 5.39, "RPBE": 5.72}], "agreement": {"margin": 0.03, "all methods": {"on_each_member's_sign": {"agree": 10, "disagree": 1}, "on_each_pair's_order": {"agree": 52, "disagree": 3}}, "r²SCAN+rVV10 against r²SCAN": {"on_each_member's_sign": {"agree": 11, "disagree": 0}, "on_each_pair's_order": {"agree": 53, "disagree": 1, "too_close_to_tell": 1}, "mean_difference": -0.102, "mean_absolute_difference_as_percent_of_the_mean_size": 3.6, "mean_absolute_difference_in_changes_between_members_as_percent_of_their_mean_size": 3.0}, "PBEsol against r²SCAN": {"on_each_member's_sign": {"agree": 10, "disagree": 1}, "on_each_pair's_order": {"agree": 52, "disagree": 1, "too_close_to_tell": 2}, "mean_difference": 0.0527, "mean_absolute_difference_as_percent_of_the_mean_size": 6.1, "mean_absolute_difference_in_changes_between_members_as_percent_of_their_mean_size": 8.9}, "RPBE against r²SCAN": {"on_each_member's_sign": {"agree": 10, "disagree": 1}, "on_each_pair's_order": {"agree": 54, "disagree": 0, "too_close_to_tell": 1}, "mean_difference": 0.225, "mean_absolute_difference_as_percent_of_the_mean_size": 7.9, "mean_absolute_difference_in_changes_between_members_as_percent_of_their_mean_size": 7.5}}}, {"quantity": "the static binding energy of an interstitial guest to the vacancy, positive where they attract, in eV", "methods_and_checks": ["Calculated in VASP, in an ideal crystal, at r²SCAN's structures, which began from learned potentials' searches. The other methods are single points. We found no sound measurement for this sort of guest and host, so these values are unchecked."], "members": [{"member": "H", "r²SCAN": 0.4, "r²SCAN+rVV10": 0.39, "PBEsol": 0.31, "RPBE": 0.35}, {"member": "He", "note": "The guest is hardly bound, or repelled, at the places tried near that vacancy, and one further off may bind it more.", "r²SCAN": -0.03, "r²SCAN+rVV10": -0.04, "PBEsol": -0.06, "RPBE": -0.05}, {"member": "B", "note": "In the lowest interstitial at least one of the host's atoms has left its own site, which may take a high barrier. The values assume that such an atom stays near, though it may go off altogether and leave the guest with a vacancy. By the quicker settings, the guest in the undisturbed crystal lies about 1.7 eV higher, and would have a higher solution energy, a stronger binding to vacancies and perhaps a lower barrier, by up to that much. Its own record lists a doubt.", "r²SCAN": 1.48, "r²SCAN+rVV10": 1.43, "PBEsol": 1.36, "RPBE": 1.4}, {"member": "C", "note": "In the lowest interstitial at least one of the host's atoms has left its own site, which may take a high barrier. The values assume that such an atom stays near, though it may go off altogether and leave the guest with a vacancy. By the quicker settings, the guest in the undisturbed crystal lies about 0.9 eV higher, and would have a higher solution energy, a stronger binding to vacancies and perhaps a lower barrier, by up to that much. Its own record lists a doubt.", "r²SCAN": 1.41, "r²SCAN+rVV10": 1.37, "PBEsol": 1.3, "RPBE": 1.31}, {"member": "O", "note": "In the lowest interstitial at least one of the host's atoms has left its own site, which may take a high barrier. The values assume that such an atom stays near, though it may go off altogether and leave the guest with a vacancy. Its own record lists a doubt.", "r²SCAN": 1.23, "r²SCAN+rVV10": 1.2, "PBEsol": 1.14, "RPBE": 1.15}, {"member": "F", "r²SCAN": 1.26, "r²SCAN+rVV10": 1.23, "PBEsol": 1.17, "RPBE": 1.16}, {"member": "P", "r²SCAN": 1.83, "r²SCAN+rVV10": 1.83, "PBEsol": 1.66, "RPBE": 1.57}, {"member": "S", "r²SCAN": 1.85, "r²SCAN+rVV10": 1.85, "PBEsol": 1.7, "RPBE": 1.59}, {"member": "Ar", "r²SCAN": 1.68, "r²SCAN+rVV10": 1.63, "PBEsol": 1.43, "RPBE": 1.49}, {"member": "Br", "r²SCAN": 2.03, "r²SCAN+rVV10": 1.98, "PBEsol": 1.8, "RPBE": 1.81}, {"member": "I", "note": "In the lowest interstitial at least one of the host's atoms has left its own site, which may take a high barrier. The values assume that such an atom stays near, though it may go off altogether and leave the guest with a vacancy. Its own record lists a doubt.", "r²SCAN": 2.2, "r²SCAN+rVV10": 2.17, "PBEsol": 1.94, "RPBE": 1.91}], "agreement": {"margin": 0.03, "all methods": {"on_each_member's_sign": {"agree": 10, "disagree": 0, "too_close_to_tell": 1}, "on_each_pair's_order": {"agree": 53, "disagree": 0, "too_close_to_tell": 2}}, "r²SCAN+rVV10 against r²SCAN": {"on_each_member's_sign": {"agree": 10, "disagree": 0, "too_close_to_tell": 1}, "on_each_pair's_order": {"agree": 53, "disagree": 0, "too_close_to_tell": 2}, "mean_difference": -0.0273, "mean_absolute_difference_as_percent_of_the_mean_size": 1.9, "mean_absolute_difference_in_changes_between_members_as_percent_of_their_mean_size": 3.0}, "PBEsol against r²SCAN": {"on_each_member's_sign": {"agree": 10, "disagree": 0, "too_close_to_tell": 1}, "on_each_pair's_order": {"agree": 53, "disagree": 0, "too_close_to_tell": 2}, "mean_difference": -0.145, "mean_absolute_difference_as_percent_of_the_mean_size": 10.3, "mean_absolute_difference_in_changes_between_members_as_percent_of_their_mean_size": 11.5}, "RPBE against r²SCAN": {"on_each_member's_sign": {"agree": 10, "disagree": 0, "too_close_to_tell": 1}, "on_each_pair's_order": {"agree": 53, "disagree": 0, "too_close_to_tell": 2}, "mean_difference": -0.15, "mean_absolute_difference_as_percent_of_the_mean_size": 10.7, "mean_absolute_difference_in_changes_between_members_as_percent_of_their_mean_size": 14.8}}}]}